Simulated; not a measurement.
{"series": "Single impacts of Ar on graphite(0001), at 60° from the normal, aimed at point 4 of an evenly scattered sequence", "what_changes": "the impact's energy", "about": "These values are gathered from the members' own records, and the series may have further members that aren't given here. A pair of members is compared in the methods that have both. The methods disagree on it if two put it in opposite orders, each by more than any stated margin, and it's otherwise too close to tell if one is within that margin. Signs are counted likewise. A percentage is null where the mean size is within the margin. Agreement between methods doesn't show that they're right.", "quantities": [{"quantity": "the share of its energy that the projectile takes away, in %", "methods_and_checks": ["Each value is from one trajectory of a neutral atom into a slab at rest, by Born–Oppenheimer dynamics in VASP in the functional that is named. In r²SCAN this method passed our check against measured scattering and trapping of noble gases on graphite, which doesn't test damage or sputtering. The periodic cells are small, which can change what leaves and the damage. Such cells were tested against much larger ones with Ar, on a learned potential. Where either cell lost an atom off its top, both lost as many in about 70%. The counts of broken bonds differed by 28% of their mean. Bonds are judged by distance."], "members": [{"member": "5 eV", "note": "In r²SCAN: The Ar is reflected, and keeps 3.84 eV (76.8% of its energy). Nothing else leaves within 239 fs. No bond is left broken or new. Its own record lists a doubt.", "r²SCAN": 76.8}, {"member": "14 eV", "note": "In r²SCAN: The Ar is reflected, and keeps 9.65 eV (68.9% of its energy). Nothing else leaves within 197 fs. No bond is left broken or new. Its own record lists a doubt.", "r²SCAN": 68.9}]}, {"quantity": "the projectile's greatest depth beneath the host's highest atom, in Å", "methods_and_checks": ["Each value is from one trajectory of a neutral atom into a slab at rest, by Born–Oppenheimer dynamics in VASP in the functional that is named. In r²SCAN this method passed our check against measured scattering and trapping of noble gases on graphite, which doesn't test damage or sputtering."], "members": [{"member": "5 eV", "note": "Its own record lists a doubt.", "r²SCAN": -2.25}, {"member": "14 eV", "note": "Its own record lists a doubt.", "r²SCAN": -1.9}]}, {"quantity": "the greatest kinetic energy of any of the slab's atoms, in eV", "methods_and_checks": ["Each value is from one trajectory of a neutral atom into a slab at rest, by Born–Oppenheimer dynamics in VASP in the functional that is named. In r²SCAN this method passed our check against measured scattering and trapping of noble gases on graphite, which doesn't test damage or sputtering."], "members": [{"member": "5 eV", "note": "Its own record lists a doubt.", "r²SCAN": 0.17}, {"member": "14 eV", "note": "Its own record lists a doubt.", "r²SCAN": 0.75}]}, {"quantity": "the potential energy at the step with the greatest force on the projectile, in eV", "methods_and_checks": ["Single points in VASP on structures from one r²SCAN trajectory for each member, counted from the slab at rest and the projectile far away. All the methods share those structures, and what an impact leaves is partly chance, so their agreement doesn't make a jump between members a trend. No such energy has been checked against a measurement."], "members": [{"member": "5 eV", "note": "Its own record lists a doubt.", "r²SCAN": 1.02, "r²SCAN+rVV10": 0.94, "PBEsol": 0.94, "RPBE": 1.17}, {"member": "14 eV", "note": "Its own record lists a doubt.", "r²SCAN": 3.01, "r²SCAN+rVV10": 2.86, "PBEsol": 2.73, "RPBE": 3.29}], "agreement": {"margin": 0.2, "all methods": {"on_each_member's_sign": {"agree": 2, "disagree": 0}, "on_each_pair's_order": {"agree": 1, "disagree": 0}}, "r²SCAN+rVV10 against r²SCAN": {"on_each_member's_sign": {"agree": 2, "disagree": 0}, "on_each_pair's_order": {"agree": 1, "disagree": 0}, "mean_difference": -0.115, "mean_absolute_difference_as_percent_of_the_mean_size": 5.7, "mean_absolute_difference_in_changes_between_members_as_percent_of_their_mean_size": 3.5}, "PBEsol against r²SCAN": {"on_each_member's_sign": {"agree": 2, "disagree": 0}, "on_each_pair's_order": {"agree": 1, "disagree": 0}, "mean_difference": -0.18, "mean_absolute_difference_as_percent_of_the_mean_size": 8.9, "mean_absolute_difference_in_changes_between_members_as_percent_of_their_mean_size": 10.1}, "RPBE against r²SCAN": {"on_each_member's_sign": {"agree": 2, "disagree": 0}, "on_each_pair's_order": {"agree": 1, "disagree": 0}, "mean_difference": 0.215, "mean_absolute_difference_as_percent_of_the_mean_size": 10.7, "mean_absolute_difference_in_changes_between_members_as_percent_of_their_mean_size": 6.5}}}]}